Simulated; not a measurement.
{"formula": "RaV2O6", "space_group": "C222", "property": "Bader charges", "method": {"name": "r²SCAN, with Bader's analysis of the density", "program": "our DFT code", "known_error": "In our tests on over 100 crystals, our DFT code's and VASP's mean charges of an element differed by 0.01 e in the median, and by about 0.3 e at most, in perchlorates, where our DFT code's match a calculation with all the electrons."}, "notes": ["Sites are numbered by element in the order of the structure's list, and are given only where an element's atoms differ by 0.05 e or more.", "A Bader charge is not an oxidation state: in a salt it's usually smaller, and in an alloy it also counts how the atoms share the space.", "Our own script averages the atoms' charges, and gives any maximum of the density on a bond between two like atoms of a non-metal or metalloid to those atoms.", "The values leave out spin–orbit coupling.", "The remaining notes are on the crystal's structure and ground state.", "Nearly all the compounds of Ra from which the hull is built are copies of like elements' compounds, so a missing competing phase is likelier than usual.", "In our tests on thirteen oxides of pentavalent V, the gap in r²SCAN was from 13% narrower than the measured one to 30% wider, and more often wider."], "values": {"mean_charges_e": {"Ra": 1.73, "V": 2.26, "O": -1.04}, "charges_of_unlike_sites_e": {"O1": -1.09, "O2": -0.99, "O3": -1.04, "O4": -0.97, "O5": -1.14}, "mean_basin_volumes_Å3": {"Ra": 27.3, "V": 7.8, "O": 17.6}}, "structure": {"cell": {"a": 8.599, "b": 12.809, "c": 8.091}, "sites": [["Ra", "2a", 0, 0, 0], ["Ra", "4h", 0, 0.1634, 0.5], ["V", "4k", 0.25, 0.25, 0.9405], ["V", "8l", 0.1729, 0.4262, 0.2584], ["O", "4j", 0, 0.5, 0.2446], ["O", "8l", 0.0977, 0.2229, 0.8256], ["O", "8l", 0.1719, -0.0006, 0.7023], ["O", "8l", 0.1651, 0.3409, 0.4081], ["O", "8l", 0.2195, 0.365, 0.0655]], "relaxed_in": "r²SCAN", "starting_structure": "a guess, made by putting other elements into another crystal's structure, with its cell estimated from like compounds, by learned potentials and a fit to DFT's volumes"}, "ground_state": {"method": "r²SCAN", "program": "our DFT code", "energy_above_hull_meV_per_atom": 0, "magnetic_order": "none"}, "run_times": {"this_property": ["Our DFT code, r²SCAN single point with Bader charges (27 atoms, 90 k-points): 32 s on 16 vCPUs (Intel Xeon)."]}}